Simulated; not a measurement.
{"material": "I-42m Cu₂ZnSiTe₄(001) on P6₃/mmc SrCuAs(10-10)", "family": "junctions of semiconductors and insulators", "design": {"substrate": "SrCuAs", "film": "Cu2ZnSiTe4", "fit": 1}, "method": "One abrupt interface between two stoichiometric slabs in vacuum, at 0 K, with the film strained to the substrate. Indices are on the axes of each space group's standard setting. Each crystal was relaxed beforehand in r²SCAN+rVV10 in VASP. The learned potential PET-MAD ranked its faces and endings, and with D3 chose the arrangement, and but for magnetic metals and some other magnets set the film's thinning and inner displacements and each slab's far face, which DFT holds as they are. r²SCAN+rVV10 in our DFT code (PAW, 480 eV, dipole correction) relaxed up to 6 Å on each side of the interface, and the same atoms of each slab alone, for up to three pairs of endings. The values are those of the pair with the highest work of separation less the cost of its two cuts, which is the potential's less what the bare slabs gain in DFT. Band edges are those of the unstrained bulk crystals in HSE06, plus any spin–orbit shift from r²SCAN in VASP, lined up by the atoms' potentials in each slab's middle, and followed to the interface along any field there.", "check_against_measurements": {"summary": "The valence offsets were compared with published measurements on 103 pairs, whatever face was measured, and the conduction offsets on 40, many of them derived from measured gaps. They were 0.91 and 0.93 eV off (root mean square). Half of the valence offsets were within 0.38 eV, but 19 missed by over 1 eV, and the worst by 3.9 eV. Sorted afterwards, those with a face that is said to be made neutral by a partly filled plane, or with a warning of a field, did no better than predicting no change, and those with a gap of over 6 eV were about 1.2 eV off. The work and the dipole are unchecked. About a fifth of the library was added after this comparison: most of its magnets, ordered alloys and semimetals, every crystal of over 24 atoms, and those with Pr, Nd or a noble gas.", "properties": {"valence offset": {"bar": "missed, with a mean error in a change of 0.92 eV, against a bar of 0.35 and 1.76 for predicting no change", "least_change_taken_as_resolved": "0.95 eV"}, "conduction offset": {"bar": "missed, with a mean error in a change of 0.70 eV, against a bar of 0.35 and 1.42 for predicting no change", "least_change_taken_as_resolved": "0.95 eV"}}}, "warnings": ["Nothing tests how far the two crystals would react in time, or whether this interface could be grown. Other faces, endings or oxygen contents can give very different values."], "caution": "Some of these results are doubtful; see the notes after them.", "substrate": {"formula": "SrCuAs", "space_group": "P6_3/mmc", "lattice_lengths_A": [4.242, 4.242, 8.512], "face": "(10-10)", "cells_in_the_ending": 1, "outer_planes_before_relaxing": "Cu, As at 1.2 Å, Sr₂ at 2.4 Å", "on_the_relaxed_bare_face": "each element's outermost atom lies at a depth of 0.0 Å for Cu, 0.8 Å for As and 2.1 Å for Sr", "hse06_gap_eV": 0.52, "r2scan_rvv10_gap_without_spin_orbit_coupling_eV": 0.11, "spin_orbit_coupling_included": true, "bare_ionisation_energy_eV": 3.52, "bare_electron_affinity_eV": 3.0}, "film": {"formula": "Cu2ZnSiTe4", "space_group": "I-42m", "lattice_lengths_A": [5.952, 5.952, 11.845], "face": "(001)", "cells_in_the_ending": 1, "outer_planes_before_relaxing": "Cu, Te₂ at 1.4 Å, ZnSi at 3.0 Å (the cut goes through a plane of Cu₂, and leaves it partly filled, with Cu)", "on_the_relaxed_bare_face": "each element's outermost atom lies at a depth of 0.0 Å for Cu, 0.2 Å for Te, 1.7 Å for Zn and 1.7 Å for Si", "note": "The lattice lengths are the unstrained crystal's, and the bare levels the strained film's.", "hse06_gap_eV": 0.88, "r2scan_rvv10_gap_without_spin_orbit_coupling_eV": 0.5, "spin_orbit_coupling_included": true, "bare_ionisation_energy_eV": 4.74, "bare_electron_affinity_eV": 3.86}, "fit": "2 cells of Cu₂ZnSiTe₄(001) on 2 of SrCuAs(10-10), with [110] along [1-210], in 72.2 Å² and 136 atoms; the film is strained by +1.1% and +0.8% in the plane and −1.2% along its normal", "values": {"valence_offset_eV": -0.77, "conduction_offset_eV": -0.41, "work_of_separation_J_per_m2": 0.92, "shortest_distance_across_A": 2.39, "interface_dipole_eV": 0.45, "alignment": "staggered (type II), with the lower conduction edge in Cu₂ZnSiTe₄ and the higher valence edge in SrCuAs"}, "standard_errors": {"valence_offset_eV": 0.2, "conduction_offset_eV": 0.2, "interface_dipole_eV": 0.2}, "definitions": {"valence_offset_eV": "The film's valence edge less the substrate's.", "conduction_offset_eV": "The film's conduction edge less the substrate's.", "work_of_separation_J_per_m2": "The energy to part the interface into two relaxed slabs, with the film still strained.", "shortest_distance_across_A": "The shortest distance between an atom of the substrate and one of the film.", "interface_dipole_eV": "How far joining raises the film's levels against the substrate's, from where a common vacuum level puts them.", "standard_errors": "Rough allowances for tied endings, a field in a slab, charge in r²SCAN's bands or a semimetal's gap on the k-mesh. They aren't statistical, and leave out the method's own error."}, "search": ["the learned potential PET-MAD, with D3's dispersion, relaxed 32 placings, and has a work of separation of 1.02 J/m² for this one", "SrCuAs ends, before relaxing and in one cell of its face, in Cu, As at 1.2 Å, Sr₂ at 2.4 Å", "Cu₂ZnSiTe₄ ends, before relaxing and in one cell of its face, in Cu, Te₂ at 1.4 Å, ZnSi at 3.0 Å (the cut goes through a plane of Cu₂, and leaves it partly filled, with Cu)"], "other_endings": [], "bonding": "shortest distance across 2.39 Å (Cu–As, the film's atom first); contacts within 1.17 times their covalent radii and 0.7 Å of both atoms' shortest: Cu–As 2.8 per nm² at 2.39 Å, Cu–Cu 5.5 per nm² at 2.50–2.87 Å, Si–Cu 1.4 per nm² at 2.52 Å, Te–Cu 5.5 per nm² at 2.63–2.73 Å, Zn–Cu 1.4 per nm² at 2.74 Å", "structure": {"cell_A": [[8.484, 0.0, 0.0], [0.0, 8.512, 0.0], [0.0, 0.0, 60.48]], "symbols": "Cu As Sr Sr Cu As Cu As Sr Sr Cu As Cu As Sr Sr Cu As Cu As Sr Sr Cu As Cu As Sr Sr Cu As Cu As Sr Sr As Cu Cu As Sr Sr Cu As Cu As Sr Sr Cu As Cu As Sr Sr Cu As Cu As Sr Sr Cu As Cu As Sr Sr Cu As Cu As Sr Sr As Cu Cu Te Te Zn Si Te Te Cu Cu Te Te Zn Si Te Te Cu Cu Te Te Zn Si Te Te Cu Cu Te Te Zn Si Te Te Cu Cu Te Te Zn Si Te Te Cu Cu Te Te Zn Si Te Te Cu Cu Te Te Zn Si Te Te Cu Cu Te Te Zn Si Te Te Cu", "substrate_atoms": 72, "positions_from_the_learned_potential_A": [[2.12, 6.38, 7.89], [8.48, 6.38, 8.72], [2.12, 0.02, 9.99], [2.12, 4.23, 9.99], [4.24, 6.38, 11.16], [4.24, 2.13, 11.11], [2.12, 2.13, 12.38], [2.12, 6.38, 12.37], [0.0, 0.0, 13.6], [0.0, 4.26, 13.6], [2.12, 6.38, 14.82], [2.12, 2.13, 14.82], [0.0, 2.13, 16.05], [0.0, 6.38, 16.05], [2.12, 0.0, 17.27], [2.12, 4.26, 17.27], [4.24, 6.38, 18.5], [4.24, 2.13, 18.5], [2.12, 2.13, 19.72], [2.12, 6.38, 19.72], [0.0, 0.0, 20.95], [0.0, 4.26, 20.95], [2.12, 6.38, 22.17], [2.12, 2.13, 22.17], [0.0, 2.13, 23.4], [0.0, 6.38, 23.4], [2.12, 8.49, 24.62], [2.12, 4.27, 24.63], [4.24, 6.38, 25.87], [4.24, 2.13, 25.82], [2.12, 2.1, 26.97], [2.12, 6.38, 27.09], [0.0, 8.45, 28.3], [8.47, 4.31, 28.3], [2.13, 2.2, 29.33], [8.48, 2.13, 30.5], [6.36, 6.38, 7.89], [4.24, 6.38, 8.72], [6.37, 0.02, 9.99], [6.36, 4.23, 9.99], [8.48, 6.38, 11.16], [0.0, 2.13, 11.11], [6.36, 2.13, 12.38], [6.36, 6.38, 12.37], [4.24, 0.0, 13.6], [4.24, 4.26, 13.6], [6.36, 6.38, 14.82], [6.36, 2.13, 14.82], [4.24, 2.13, 16.05], [4.24, 6.38, 16.05], [6.36, 0.0, 17.27], [6.36, 4.26, 17.27], [8.48, 6.38, 18.5], [8.48, 2.13, 18.5], [6.36, 2.13, 19.72], [6.36, 6.38, 19.72], [4.24, 0.0, 20.95], [4.24, 4.26, 20.95], [6.36, 6.38, 22.17], [6.36, 2.13, 22.17], [4.24, 2.13, 23.4], [4.24, 6.38, 23.4], [6.36, 8.5, 24.63], [6.36, 4.28, 24.62], [0.0, 6.38, 25.85], [8.48, 2.13, 25.81], [6.36, 2.16, 26.97], [6.36, 6.39, 27.09], [4.23, 8.46, 28.37], [4.25, 4.3, 28.38], [6.35, 2.05, 29.32], [4.24, 2.12, 30.68], [6.32, 0.01, 52.59], [6.46, 2.4, 52.47], [1.99, 1.88, 52.48], [4.23, 2.13, 50.98], [4.23, 6.38, 50.91], [4.25, 8.45, 49.4], [4.22, 4.31, 49.4], [2.11, 8.51, 47.98], [6.35, 8.51, 47.99], [2.17, 2.13, 46.58], [6.28, 2.12, 46.59], [4.23, 6.38, 45.06], [4.23, 2.12, 45.06], [4.23, 4.18, 43.54], [4.23, 0.06, 43.54], [6.35, 8.51, 42.13], [2.11, 8.51, 42.14], [6.42, 2.13, 40.73], [2.04, 2.12, 40.74], [4.23, 2.12, 39.21], [4.23, 6.38, 39.21], [4.23, 8.44, 37.69], [4.23, 4.32, 37.69], [2.11, 8.51, 36.28], [6.35, 8.51, 36.28], [2.19, 2.12, 34.76], [6.29, 2.14, 34.76], [4.24, 6.39, 33.67], [4.24, 2.12, 33.15], [4.31, 4.5, 31.86], [4.16, 8.25, 31.85], [6.58, 3.66, 31.07], [2.08, 4.27, 52.59], [2.22, 6.66, 52.47], [6.23, 6.13, 52.48], [8.47, 6.38, 50.98], [8.47, 2.13, 50.91], [0.0, 4.2, 49.4], [8.46, 0.06, 49.4], [6.35, 4.26, 47.98], [2.11, 4.25, 47.99], [6.42, 6.38, 46.58], [2.04, 6.38, 46.59], [8.47, 2.12, 45.06], [8.47, 6.38, 45.06], [8.48, 8.44, 43.54], [8.47, 4.32, 43.54], [2.11, 4.26, 42.13], [6.35, 4.25, 42.14], [2.17, 6.38, 40.73], [6.28, 6.38, 40.74], [8.47, 6.38, 39.21], [8.47, 2.12, 39.21], [8.48, 4.18, 37.69], [8.47, 0.06, 37.69], [6.35, 4.26, 36.28], [2.11, 4.25, 36.28], [6.48, 6.38, 34.97], [2.0, 6.39, 34.98], [8.48, 2.13, 33.22], [8.48, 6.39, 33.41], [8.07, 8.29, 31.8], [0.4, 4.48, 31.79], [1.89, 0.58, 31.08]], "relaxed_positions_A": [[2.12, 6.38, 7.89], [8.48, 6.38, 8.72], [2.12, 0.02, 9.99], [2.12, 4.23, 9.99], [4.24, 6.38, 11.16], [4.24, 2.13, 11.11], [2.12, 2.13, 12.38], [2.12, 6.38, 12.37], [0.0, 0.0, 13.6], [0.0, 4.26, 13.6], [2.12, 6.38, 14.82], [2.12, 2.13, 14.82], [0.0, 2.13, 16.05], [0.0, 6.38, 16.05], [2.12, 0.0, 17.27], [2.12, 4.26, 17.27], [4.24, 6.38, 18.5], [4.24, 2.13, 18.5], [2.12, 2.13, 19.72], [2.12, 6.38, 19.72], [0.0, 0.0, 20.95], [0.0, 4.26, 20.95], [2.12, 6.38, 22.17], [2.12, 2.13, 22.17], [0.0, 2.13, 23.4], [0.0, 6.38, 23.4], [2.12, 8.49, 24.62], [2.13, 4.27, 24.62], [4.24, 6.38, 25.85], [4.24, 2.13, 25.84], [2.12, 2.09, 26.97], [2.13, 6.38, 27.09], [0.0, 8.45, 28.27], [8.48, 4.32, 28.27], [2.13, 2.19, 29.36], [8.48, 2.13, 30.47], [6.36, 6.38, 7.89], [4.24, 6.38, 8.72], [6.37, 0.02, 9.99], [6.36, 4.23, 9.99], [8.48, 6.38, 11.16], [0.0, 2.13, 11.11], [6.36, 2.13, 12.38], [6.36, 6.38, 12.37], [4.24, 0.0, 13.6], [4.24, 4.26, 13.6], [6.36, 6.38, 14.82], [6.36, 2.13, 14.82], [4.24, 2.13, 16.05], [4.24, 6.38, 16.05], [6.36, 0.0, 17.27], [6.36, 4.26, 17.27], [8.48, 6.38, 18.5], [8.48, 2.13, 18.5], [6.36, 2.13, 19.72], [6.36, 6.38, 19.72], [4.24, 0.0, 20.95], [4.24, 4.26, 20.95], [6.36, 6.38, 22.17], [6.36, 2.13, 22.17], [4.24, 2.13, 23.4], [4.24, 6.38, 23.4], [6.36, 8.5, 24.62], [6.36, 4.28, 24.62], [-0.0, 6.38, 25.84], [8.48, 2.13, 25.83], [6.36, 2.16, 26.97], [6.35, 6.39, 27.09], [4.23, 8.47, 28.34], [4.25, 4.3, 28.35], [6.35, 2.07, 29.35], [4.24, 2.13, 30.7], [6.33, 0.01, 52.64], [6.47, 2.4, 52.52], [1.99, 1.88, 52.52], [4.23, 2.13, 51.03], [4.23, 6.39, 50.96], [4.25, 8.45, 49.44], [4.22, 4.32, 49.44], [2.12, 8.51, 48.03], [6.36, 8.51, 48.04], [2.18, 2.13, 46.63], [6.29, 2.12, 46.64], [4.23, 6.38, 45.11], [4.24, 2.12, 45.11], [4.24, 4.18, 43.59], [4.24, 0.06, 43.59], [6.36, 8.51, 42.18], [2.12, 8.51, 42.18], [6.42, 2.13, 40.78], [2.05, 2.12, 40.78], [4.23, 2.12, 39.26], [4.24, 6.38, 39.26], [4.24, 8.44, 37.73], [4.24, 4.32, 37.73], [2.12, 8.51, 36.32], [6.36, 8.51, 36.33], [2.18, 2.12, 34.82], [6.29, 2.13, 34.82], [4.24, 6.38, 33.71], [4.24, 2.13, 33.22], [4.36, 4.47, 31.88], [4.12, 8.29, 31.87], [6.62, 3.68, 31.09], [2.09, 4.27, 52.64], [2.23, 6.66, 52.52], [6.23, 6.13, 52.52], [8.47, 6.38, 51.03], [8.48, 2.13, 50.96], [0.01, 4.2, 49.44], [8.47, 0.06, 49.44], [6.36, 4.26, 48.03], [2.12, 4.25, 48.04], [6.42, 6.38, 46.63], [2.05, 6.38, 46.64], [8.48, 2.12, 45.11], [8.48, 6.38, 45.11], [8.48, 8.44, 43.59], [8.48, 4.32, 43.59], [2.12, 4.26, 42.18], [6.36, 4.25, 42.18], [2.18, 6.38, 40.78], [6.29, 6.38, 40.78], [8.48, 6.38, 39.26], [8.48, 2.12, 39.26], [8.48, 4.18, 37.73], [8.48, 0.06, 37.73], [6.36, 4.26, 36.32], [2.12, 4.25, 36.33], [6.48, 6.37, 35.02], [2.0, 6.39, 35.02], [8.48, 2.13, 33.21], [8.48, 6.38, 33.42], [8.03, 8.3, 31.82], [0.44, 4.46, 31.82], [1.86, 0.57, 31.09]], "largest_force_eV_per_A": 0.021}, "notes_on_the_results": {"known_limit": "Our DFT code often warns that a k-mesh, which is shifted off Γ, lacks the crystal's symmetry. For 107 bulk crystals with that warning, the HSE06 gaps were within 0.1 eV of VASP's. Its effect on the slabs is untested. ", "warnings": ["Cu₂ZnSiTe₄'s bare levels, and so the dipole, are those of its partly filled plane, and may be far from a real surface's. So may the line-up, where the crystals hardly bond.", "In r²SCAN's narrower gaps the two crystals' bands overlap, so charge that passes between them may make the offsets too small."]}, "run_times": ["structure search with the learned potential PET-MAD and D3 (136 atoms): 201 s on 16 vCPUs (AMD EPYC).", "r²SCAN+rVV10 potentials and edges of a bulk crystal in our DFT code, 2 runs (6 to 8 atoms): 8 s each on 16 vCPUs (AMD EPYC).", "HSE06 band edges of a bulk crystal in our DFT code, 2 runs (6 to 8 atoms): 10 to 17 s each on 16 vCPUs (AMD EPYC).", "r²SCAN+rVV10 relaxation of a slab in our DFT code, 3 runs (64 to 136 atoms): 64 to 510 s each on 16 vCPUs (AMD EPYC).", "r²SCAN+rVV10 single point of a slab in our DFT code, 3 runs (64 to 136 atoms): 79 to 651 s each on 16 vCPUs (AMD EPYC, Intel Xeon)."]}